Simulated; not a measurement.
{"film": "amorphous In–Ga oxide (In:Ga = 1:5)", "defect": "one F in place of an O", "series": "F atoms in place of O in amorphous In–Ga oxide (In:Ga = 1:5), from site to site", "method": "Plane-wave PAW DFT in our DFT code, at the one k-point (¼, ¼, ¼) and at the film's own fixed lattice. r²SCAN found the structures, with the middle of a smooth cutoff at 330 eV in the searches and then at 540 eV. HSE06, DD-PBE0 and HISS are single points at those structures, at 510 eV. DD-PBE0 has 1/ε∞ = 0.298 of exact exchange, by the film's calculated ε∞, and HISS is a double range-separated hybrid. An even number of electrons was relaxed without spin, and then tested for a lower magnetic state in r²SCAN, but not in the hybrids. \"HSE06, relaxed\" is no single point, but has each structure converged again in HSE06. At each charge DFT relaxed starting structures about the site. Where a first round of those gave a form of the wanted sort, with an even number of electrons, a learned potential proposed more. The lowest form of that sort was taken, which needn't be the lowest in the cell. Where hops were searched, it then settled, step by step, into any lower minimum that it reaches with its charge kept, either over less than 0.2 eV or, if that minimum is no hop away, by a way no higher than its lowest hop. The film wasn't annealed about it. At +1 it's the ion F⁻ at the chosen O's site, or within 2.5 Å of it. At −1, r²SCAN searched for a form that traps two further electrons on metals, of which one lies within 4.2 Å of that site or of the ion. Where there is none, or the level (+1/−1) lies over the conduction edge, it's a shallow donor as far as this search shows, and any such trap is at most metastable. Its starts had the ion at or beside its site, so that form and level are for an ion that has had no time to diffuse away. Parting into a neutral vacancy and a distant ion is often lower, and is estimated apart, where both were calculated. That adds the vacancy's formation energy to that of the added ion that is its cell's lowest in r²SCAN, with no interaction or barrier. Charge 0 wasn't searched, since all three traps of one electron that we tested gave it to the band in a larger cell. A hop moves the defect by over 1.5 Å, or changes which anions are bonded to each other. It keeps its charge all the way, and in r²SCAN has a barrier back of at least 0.15 eV. Ways on which the charge leaves for a band weren't aimed at, and don't count. A move of under 2.5 Å counts only if the ion both loses a metal and gains one. Changing places with an O was hardly searched. A hop may only cross the void that it's in, and leaving that can take several times as much, so the lowest doesn't show how mobile it is. Its hops were aimed at places between the film's atoms. Most leave its own site vacant, though an O may move in. Those by way of a second vacancy, which may be far lower, weren't searched. A hop's barrier is r²SCAN's highest saddle over the start, with no zero-point energy or correction for images. Where it has several, those within 0.1 eV of that one were tested too, and some lower ones, as where its prefactor is large. Its rate adds the waiting time over any of them that lengthens the wait by a quarter or more in some method. An untested one may still be the slowest. A rate is along that one way, and counts no time in any minimum but the start. A hop's end may fall further. A single hop may be undone, so these aren't the activation energies of diffusion. Climbing-image nudged elastic bands (NEBs) ran towards the likeliest neighbouring minima. A saddle was sought at each hump, and any that converged was relaxed down both sides, until saddles, or NEBs with no hump, joined the two ends, or a few rounds had run. The lowest hops found are given, with each sort of end in turn. Rates are from harmonic transition-state theory with quantum modes and no thermal expansion, times Skodje and Truhlar's tunnelling factor for a parabolic barrier. A prefactor is one saddle's rate divided by exp(−barrier/kT), so it includes the zero-point energy, which the barrier leaves out. Every method's rate has r²SCAN's prefactor, in which any other mode within 15 cm⁻¹ of zero counts as 15. The modes are the whole cell's, at the lower cutoff. Structures and charges are r²SCAN's. A way that was still unjoined after a few rounds of NEBs was dropped, unless those put it under every joined hop, in which case more were run. In, Ga and Zn count as bonded to O, F or N within 2.65, 2.35 and 2.5 Å, and to Cl within 0.35 more. Two anions are bonded within 2.1 Å, or 2.3 with Cl. A metal's count of O leaves out an added O₂. Its bond to O is broken or made if it passes that length by 0.15 Å on both sides.", "film's_making": "The film is modelled by 8 cubic, periodic and stoichiometric cells of 180 atoms, with no surface and no hydrogen of their own. A learned potential cooled each from a melt, at 10 K/ps from 1,900 to 700 K, at no pressure. r²SCAN relaxed the cells to zero pressure, though a cube keeps a shear stress of about 1 GPa, and aged them: it put a vacancy (neutral, and +2) or a proton at each O, or a hydride beside each metal atom, relaxed, undid that and relaxed again, and kept any form that was over 0.04 eV lower with no O–O or metal–metal bond. A wider search can still find lower ones. A sputtered or ALD film isn't made so, and its structure may differ.", "known_errors": "At 14 sites of seven such defects in two compositions, r²SCAN's search was repeated with about twice the starts and paths. Two, of F and Cl in an O's place, found lower starts and hadn't ended. Of the others' 14 lowest barriers, eight stayed within 0.05 eV, and six fell, by 3 to 23%, so a lower hop is often missed. Converged again in cells four times as large, in r²SCAN at the lower cutoff, 13 barriers moved by 0.06 eV (root mean square; 4% of their mean), and one of them by about 20%. Another, which moves 26 atoms, didn't converge there. At the same structures, 94 r²SCAN barriers, none of them O₂'s, differed in VASP by 0.05 eV (root mean square; 4% of their mean), and the oxide ion's by 9%. Against the RPA at the same structures, 131 barriers of F, Cl, N₂ and the oxide ion differed by 8% in r²SCAN, 4% in HSE06, 5% in DD-PBE0 and 14% in HISS (root mean squares, over their mean of 1.3 eV). These defects' prefactors weren't tested, and nor was the harmonic approximation.", "lab_check": "We know of no measured barrier or rate that is surely this defect's, so these values are unchecked.", "cell": {"atoms": "In12 Ga60 O108", "side_Å": 13.06, "film's_density_g/cm³": 5.5}, "site": "cell 3, site 161 (Ga3), an O that was chosen at random, apart from its cell's others", "charges": [{"charge": "+1", "start": {"it_is": "a fluoride ion", "its_anions": [{"atom": "F", "its_metals_(and_how_many_O_each_has)": "Ga at 1.86 Å (3 O), Ga at 2.11 Å (4 O)", "Bader_charge_e": -0.78}]}, "search": "18 relaxations at neighbouring places, 16 NEBs and 20 saddles, some of which may be the same", "hops": [{"hop": "F moves to another place", "its_move_Å": 3.2, "its_metals": {"kept": "Ga", "lost": "Ga", "gained": "Ga"}, "from_its_site_at_the_start_and_the_end_Å": [0.3, 3.5], "an_O_ends_within_1_Å_of_where_it_was": false, "saddles_on_the_way": 1, "film's_change": {"furthest_move": "F by 3.20 Å", "move_over_0.5_Å": "1 F, 2 Ga, 3 O and 1 In", "bonds_broken": "2 In–O and 4 Ga–O", "bonds_made": "1 In–O and 4 Ga–O"}, "saddle": {"its_unstable_mode_moves_most": "F", "its_anions": [{"atom": "F", "its_metals_(and_how_many_O_each_has)": "Ga at 1.85 Å (4 O)", "Bader_charge_e": -0.8}], "atoms_within_3.5_Å_of_the_moving_F_xyz": "F 0.00 0.00 0.00; Ga 1.27 0.07 1.34; O -1.55 -1.84 0.52; O -0.07 1.66 -1.92; Ga -1.73 0.84 -1.72; O 2.25 1.24 0.31; Ga 1.67 1.55 -1.39; Ga -2.48 -0.33 1.16; O 0.41 -0.99 2.62; O -2.88 0.87 -0.21; Ga -1.51 -2.37 -1.40; O -2.19 -0.89 -2.28; O 1.19 1.79 2.49; Ga -0.65 -2.51 2.10; O 0.49 -1.46 -3.07", "imaginary_wavenumber_cm⁻¹": 94}, "end": {"it_is": "a fluoride ion", "its_anions": [{"atom": "F", "its_metals_(and_how_many_O_each_has)": "Ga at 1.89 Å (4 O), Ga at 2.12 Å (4 O)", "Bader_charge_e": -0.79}]}, "end_over_the_start_eV": {"r²SCAN": 0.71, "HSE06": 0.7, "DD-PBE0": 0.69, "HISS": 0.73, "HSE06, relaxed": 0.69}, "barrier_eV": {"r²SCAN": 1.18, "HSE06": 1.19, "DD-PBE0": 1.21, "HISS": 1.31, "HSE06, relaxed": 1.19}, "barrier's_range_across_methods": {"eV": 0.12, "percent_of_their_mean": 10}, "zero-point_change_eV": -0.01, "rates": {"100 °C": {"prefactor_THz": 19.0, "log10_of_the_rate_per_second": {"r²SCAN": -2.7, "HSE06": -2.8, "DD-PBE0": -3.1, "HISS": -4.4, "HSE06, relaxed": -2.8}, "range_in_decades": 1.7}, "250 °C": {"prefactor_THz": 19.0, "log10_of_the_rate_per_second": {"r²SCAN": 1.9, "HSE06": 1.8, "DD-PBE0": 1.6, "HISS": 0.7, "HSE06, relaxed": 1.8}, "range_in_decades": 1.2}, "400 °C": {"prefactor_THz": 19.0, "log10_of_the_rate_per_second": {"r²SCAN": 4.4, "HSE06": 4.4, "DD-PBE0": 4.2, "HISS": 3.5, "HSE06, relaxed": 4.4}, "range_in_decades": 0.9}}}], "barriers_of_the_other_hops_that_were_found,_in_r²SCAN_at_the_lower_cutoff_eV": [2.4, 2.49], "notes": ["r²SCAN's search also met a minimum 1.01 eV under the start, with the defect 3.4 Å away and 3 of the atoms moved by over 0.5 Å."]}], "note_on_the_runs": "A run of rough relaxations has up to four, with the time of all and the steps of the longest.", "run_times": ["rough r²SCAN relaxations of a search, in our DFT code, 5 runs (180 atoms): 537 to 1,181 s each on 4 vCPUs (AMD EPYC, AMD EPYC 9755, Intel Xeon).", "rough r²SCAN bands, with their saddles and descents, in our DFT code, 16 runs (180 atoms): 501 to 5,519 s each on 4 vCPUs (AMD EPYC, AMD EPYC 9755).", "r²SCAN saddle search and single point, in our DFT code (180 atoms): 413 s on 8 vCPUs (AMD EPYC 9755).", "single points in HSE06, DD-PBE0, HISS, with the search for lower states, in our DFT code, 2 runs (180 atoms): 41 s each on one H100.", "HSE06 saddle search and single point, in our DFT code (180 atoms): 30 s on one H100.", "r²SCAN relaxation and single point, in our DFT code (180 atoms): 749 s on 8 vCPUs (Intel Xeon).", "HSE06 relaxation and single point, in our DFT code (180 atoms): 23 s on one H100.", "the whole cell's rough r²SCAN force constants, by finite differences, in our DFT code, 2 runs (180 atoms): 227 to 242 s each on one H100."]}